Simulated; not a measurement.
{"formula": "FrAgH2", "space_group": "Fd-3m", "property": "band gap", "method": {"name": "HSE06, without phonons or spin–orbit coupling, but for the values that name the coupling", "program": "dft", "known_error": "In our tests on 80 compounds of Cu or Ag, HSE06 missed the measured gap by 0.35 eV on average, and was usually too narrow."}, "notes": ["HSE06's band edges were sought on its k-mesh, at points where the ground state's bands lie at or near their edges, and where its own levels pointed to a narrower gap. So a place that symmetry doesn't fix is usually taken from those bands, and is only rough.", "The change that spin–orbit coupling makes to the gap is from HSE06 made self-consistent with it.", "Coordinates of k are in the reciprocal axes of the conventional cell.", "The remaining notes are on the crystal's structure and ground state.", "Nearly all the compounds of Fr from which the hull is built are copies of like elements' compounds, so a missing competing phase is likelier than usual."], "values": {"band_gap_eV": 3.37, "gap_type": "indirect", "valence_top_at": "near k = (0.41, 0, 0)", "conduction_bottom_at": "Γ", "least_direct_gap_eV": 3.4, "least_direct_gap_at": "Γ", "band_gap_with_spin_orbit_eV": 3.31, "least_direct_gap_with_spin_orbit_eV": 3.39}, "structure": {"origin_choice": 2, "cell": {"a": 8.682}, "sites": [["Fr", "8a", 0.125, 0.125, 0.125], ["Ag", "8b", 0.375, 0.375, 0.375], ["H", "16d", 0.5, 0.5, 0.5]], "relaxed_in": "r²SCAN", "starting_structure": "a guess, made by putting other elements into another crystal's structure, with its cell estimated from like compounds, by learned potentials and a fit to DFT's volumes"}, "ground_state": {"method": "r²SCAN", "program": "dft", "energy_above_hull_meV_per_atom": 11, "band_gap_eV": 2.52, "band_gap_with_spin_orbit_eV": 2.46, "magnetic_order": "none"}, "notes_on_the_results": {"notes": ["At their nearest, the two edges' k-points lie 0.30 Å⁻¹ apart.", "The remaining notes are on the crystal's structure and ground state.", "The crystal's relaxation began in space group I4_1/amd with 8 atoms in the primitive cell, and ended within 0.03 Å of the higher symmetry of space group Fd-3m."]}, "run_times": {"this_property": ["HSE06 single point with band energies, 2 runs (8 atoms): 12 s (3×3×3 k-mesh, bands at 1 k-point) and 14 s (75 k-points, bands at 6 k-points) on 16 vCPUs (Intel Xeon).", "HSE06+SOC single point with band energies (8 atoms, 3×3×3 k-mesh, bands at 1 k-point): 2.4 min on 32 vCPUs (Intel Xeon).", "Together these used 84 vCPU-minutes."]}}